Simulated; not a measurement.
{"series": "C in elemental metals, at vacancies", "what_changes": "the host", "about": "These values are gathered from the members' own records, and the series may have further members that aren't given here. A pair of members is compared in the methods that have both. The methods disagree on it if two put it in opposite orders, each by more than any stated margin, and it's otherwise too close to tell if one is within that margin. Signs are counted likewise. A percentage is null where the mean size is within the margin. Agreement between methods doesn't show that they're right.", "quantities": [{"quantity": "the static solution energy from the guest's element, with the removed atom going to its own pure element, in eV", "methods_and_checks": [{"for": ["Ti", "V", "Cu", "Zr", "Nb", "Mo", "Ru", "Rh", "Pd", "Ag", "Hf", "Ta", "β-Ta", "W", "β-W", "Re", "Os", "Ir", "Pt", "Au"], "about": "The guest's element is taken as diamond, which is not its standard state. Calculated in VASP, in an ideal crystal, at r²SCAN's structures, which began from learned potentials' searches. The other methods are single points. A check against measurements of B, C, N or O in metals missed our marks for the heats of solution."}, {"for": ["Fe", "Co", "fcc Co", "Ni"], "about": "The guest's element is taken as diamond, which is not its standard state. Calculated in VASP, in an ideal crystal, at RPBE's structures, which began from learned potentials' searches. The other methods are single points. A check against measurements of B, C, N or O in metals missed our marks for the heats of solution."}], "members": [{"member": "Ti", "note": "The guest is hardly bound, or repelled, at the places tried near that vacancy, and one further off may bind it more.", "r²SCAN": 0.4, "r²SCAN+rVV10": 0.51, "PBEsol": 0.57, "RPBE": 0.37}, {"member": "V", "note": "Its own record lists a doubt.", "r²SCAN": 0.99, "r²SCAN+rVV10": 1.08, "PBEsol": 1.15, "RPBE": 1.02}, {"member": "Fe", "RPBE": 2.05, "r²SCAN": 2.29, "PBEsol": 2.25}, {"member": "Co", "RPBE": 2.29, "r²SCAN": 2.66, "PBEsol": 2.45}, {"member": "fcc Co", "RPBE": 2.08, "r²SCAN": 2.96, "PBEsol": 2.09}, {"member": "Ni", "RPBE": 1.86, "r²SCAN": 2.44, "PBEsol": 2.06}, {"member": "Cu", "r²SCAN": 3.59, "r²SCAN+rVV10": 3.7, "PBEsol": 3.71, "RPBE": 3.46}, {"member": "Zr", "note": "The guest is hardly bound, or repelled, at the places tried near that vacancy, and one further off may bind it more.", "r²SCAN": 0.38, "r²SCAN+rVV10": 0.5, "PBEsol": 0.55, "RPBE": 0.33}, {"member": "Nb", "r²SCAN": 1.36, "r²SCAN+rVV10": 1.48, "PBEsol": 1.67, "RPBE": 1.38}, {"member": "Mo", "r²SCAN": 2.86, "r²SCAN+rVV10": 2.96, "PBEsol": 2.66, "RPBE": 2.53}, {"member": "Ru", "r²SCAN": 3.49, "r²SCAN+rVV10": 3.65, "PBEsol": 3.66, "RPBE": 3.25}, {"member": "Rh", "r²SCAN": 2.28, "r²SCAN+rVV10": 2.48, "PBEsol": 2.54, "RPBE": 2.07}, {"member": "Pd", "note": "The guest is hardly bound, or repelled, at the places tried near that vacancy, and one further off may bind it more. Its own record lists a doubt.", "r²SCAN": 1.54, "r²SCAN+rVV10": 1.72, "PBEsol": 1.78, "RPBE": 1.38}, {"member": "Ag", "note": "The guest is hardly bound, or repelled, at the places tried near that vacancy, and one further off may bind it more.", "r²SCAN": 4.86, "r²SCAN+rVV10": 4.99, "PBEsol": 4.73, "RPBE": 4.54}, {"member": "Hf", "note": "The guest is hardly bound, or repelled, at the places tried near that vacancy, and one further off may bind it more.", "r²SCAN": 0.45, "r²SCAN+rVV10": 0.58, "PBEsol": 0.62, "RPBE": 0.43}, {"member": "Ta", "r²SCAN": 1.38, "r²SCAN+rVV10": 1.5, "PBEsol": 1.82, "RPBE": 1.39}, {"member": "β-Ta", "note": "Ta has 5 kinds of site, and its lowest vacancy found is on the Wyckoff site 8i alone, and on the site 8j with the guest, so the binding energy includes that move. That vacancy isn't a plain one: with the guest a host atom leaves its site.", "r²SCAN": 1.99, "r²SCAN+rVV10": 2.07, "PBEsol": 1.95, "RPBE": 1.87}, {"member": "W", "r²SCAN": 3.49, "r²SCAN+rVV10": 3.59, "PBEsol": 3.23, "RPBE": 3.11}, {"member": "β-W", "note": "W has 2 kinds of site, and its lowest vacancy found is on the Wyckoff site 6c with or without the guest.", "r²SCAN": 3.89, "r²SCAN+rVV10": 3.96, "PBEsol": 3.72, "RPBE": 3.59}, {"member": "Re", "r²SCAN": 2.79, "r²SCAN+rVV10": 2.96, "PBEsol": 3.1, "RPBE": 2.72}, {"member": "Os", "r²SCAN": 4.67, "r²SCAN+rVV10": 4.83, "PBEsol": 4.8, "RPBE": 4.35}, {"member": "Ir", "r²SCAN": 3.27, "r²SCAN+rVV10": 3.46, "PBEsol": 3.41, "RPBE": 2.93}, {"member": "Pt", "note": "Its own record lists a doubt.", "r²SCAN": 2.05, "r²SCAN+rVV10": 2.25, "PBEsol": 2.34, "RPBE": 1.83}, {"member": "Au", "r²SCAN": 4.54, "r²SCAN+rVV10": 4.72, "PBEsol": 4.52, "RPBE": 4.18}], "agreement": {"margin": 0.03, "all methods": {"on_each_member's_sign": {"agree": 24, "disagree": 0}, "on_each_pair's_order": {"agree": 252, "disagree": 16, "too_close_to_tell": 8}}, "PBEsol against r²SCAN": {"on_each_member's_sign": {"agree": 24, "disagree": 0}, "on_each_pair's_order": {"agree": 255, "disagree": 15, "too_close_to_tell": 6}, "mean_difference": 0.0317, "mean_absolute_difference_as_percent_of_the_mean_size": 8.9, "mean_absolute_difference_in_changes_between_members_as_percent_of_their_mean_size": 19.8}, "RPBE against r²SCAN": {"on_each_member's_sign": {"agree": 24, "disagree": 0}, "on_each_pair's_order": {"agree": 259, "disagree": 7, "too_close_to_tell": 10}, "mean_difference": -0.234, "mean_absolute_difference_as_percent_of_the_mean_size": 9.5, "mean_absolute_difference_in_changes_between_members_as_percent_of_their_mean_size": 14.7}, "r²SCAN+rVV10 against r²SCAN": {"on_each_member's_sign": {"agree": 20, "disagree": 0}, "on_each_pair's_order": {"agree": 186, "disagree": 0, "too_close_to_tell": 4}, "mean_difference": 0.136, "mean_absolute_difference_as_percent_of_the_mean_size": 5.4, "mean_absolute_difference_in_changes_between_members_as_percent_of_their_mean_size": 2.8}}}, {"quantity": "the static binding energy of an interstitial guest to the vacancy, positive where they attract, in eV", "methods_and_checks": [{"for": ["Ti", "V", "Cu", "Zr", "Nb", "Mo", "Ru", "Rh", "Pd", "Ag", "Hf", "Ta", "β-Ta", "W", "β-W", "Re", "Os", "Ir", "Pt", "Au"], "about": "Calculated in VASP, in an ideal crystal, at r²SCAN's structures, which began from learned potentials' searches. The other methods are single points. A check against measurements of B, C, N or O in metals missed our marks for the heats of solution."}, {"for": ["Fe", "Co", "fcc Co", "Ni"], "about": "Calculated in VASP, in an ideal crystal, at RPBE's structures, which began from learned potentials' searches. The other methods are single points. A check against measurements of B, C, N or O in metals missed our marks for the heats of solution."}], "members": [{"member": "Ti", "note": "The guest is hardly bound, or repelled, at the places tried near that vacancy, and one further off may bind it more.", "r²SCAN": -0.02, "r²SCAN+rVV10": -0.02, "PBEsol": -0.02, "RPBE": -0.01}, {"member": "V", "note": "Its own record lists a doubt.", "r²SCAN": 0.36, "r²SCAN+rVV10": 0.38, "PBEsol": 0.39, "RPBE": 0.33}, {"member": "Fe", "RPBE": 0.46, "r²SCAN": 0.27, "PBEsol": 1.01}, {"member": "Co", "RPBE": 0.24, "r²SCAN": 0.3, "PBEsol": 0.36}, {"member": "fcc Co", "RPBE": 0.13, "r²SCAN": 0.35, "PBEsol": 0.17}, {"member": "Ni", "RPBE": 0.12, "r²SCAN": 0.18, "PBEsol": 0.12}, {"member": "Cu", "r²SCAN": 0.16, "r²SCAN+rVV10": 0.21, "PBEsol": 0.17, "RPBE": 0.03}, {"member": "Zr", "note": "The guest is hardly bound, or repelled, at the places tried near that vacancy, and one further off may bind it more.", "r²SCAN": -0.06, "r²SCAN+rVV10": -0.07, "PBEsol": -0.06, "RPBE": -0.05}, {"member": "Nb", "r²SCAN": 0.4, "r²SCAN+rVV10": 0.42, "PBEsol": 0.41, "RPBE": 0.36}, {"member": "Mo", "r²SCAN": 1.65, "r²SCAN+rVV10": 1.72, "PBEsol": 1.63, "RPBE": 1.49}, {"member": "Ru", "r²SCAN": 0.95, "r²SCAN+rVV10": 1.0, "PBEsol": 0.97, "RPBE": 0.83}, {"member": "Rh", "r²SCAN": 0.51, "r²SCAN+rVV10": 0.55, "PBEsol": 0.56, "RPBE": 0.42}, {"member": "Pd", "note": "The guest is hardly bound, or repelled, at the places tried near that vacancy, and one further off may bind it more. Its own record lists a doubt.", "r²SCAN": 0.05, "r²SCAN+rVV10": 0.05, "PBEsol": 0.02, "RPBE": 0.03}, {"member": "Ag", "note": "The guest is hardly bound, or repelled, at the places tried near that vacancy, and one further off may bind it more.", "r²SCAN": 0.07, "r²SCAN+rVV10": 0.05, "PBEsol": 0.01, "RPBE": 0.06}, {"member": "Hf", "note": "The guest is hardly bound, or repelled, at the places tried near that vacancy, and one further off may bind it more.", "r²SCAN": -0.06, "r²SCAN+rVV10": -0.06, "PBEsol": -0.05, "RPBE": -0.06}, {"member": "Ta", "r²SCAN": 0.44, "r²SCAN+rVV10": 0.45, "PBEsol": 0.47, "RPBE": 0.41}, {"member": "β-Ta", "note": "Ta has 5 kinds of site, and its lowest vacancy found is on the Wyckoff site 8i alone, and on the site 8j with the guest, so the binding energy includes that move. That vacancy isn't a plain one: with the guest a host atom leaves its site.", "r²SCAN": 0.34, "r²SCAN+rVV10": 0.36, "PBEsol": 0.4, "RPBE": 0.38}, {"member": "W", "r²SCAN": 2.09, "r²SCAN+rVV10": 2.18, "PBEsol": 2.17, "RPBE": 1.98}, {"member": "β-W", "note": "W has 2 kinds of site, and its lowest vacancy found is on the Wyckoff site 6c with or without the guest.", "r²SCAN": 1.81, "r²SCAN+rVV10": 1.91, "PBEsol": 1.92, "RPBE": 1.7}, {"member": "Re", "r²SCAN": 0.54, "r²SCAN+rVV10": 0.56, "PBEsol": 0.57, "RPBE": 0.54}, {"member": "Os", "r²SCAN": 1.84, "r²SCAN+rVV10": 1.88, "PBEsol": 1.82, "RPBE": 1.7}, {"member": "Ir", "r²SCAN": 1.13, "r²SCAN+rVV10": 1.16, "PBEsol": 1.14, "RPBE": 0.99}, {"member": "Pt", "note": "Its own record lists a doubt.", "r²SCAN": 0.15, "r²SCAN+rVV10": 0.19, "PBEsol": 0.4, "RPBE": 0.22}, {"member": "Au", "r²SCAN": 0.18, "r²SCAN+rVV10": 0.19, "PBEsol": 0.24, "RPBE": 0.18}], "agreement": {"margin": 0.03, "all methods": {"on_each_member's_sign": {"agree": 20, "disagree": 0, "too_close_to_tell": 4}, "on_each_pair's_order": {"agree": 235, "disagree": 13, "too_close_to_tell": 28}}, "PBEsol against r²SCAN": {"on_each_member's_sign": {"agree": 21, "disagree": 0, "too_close_to_tell": 3}, "on_each_pair's_order": {"agree": 241, "disagree": 12, "too_close_to_tell": 23}, "mean_difference": 0.0496, "mean_absolute_difference_as_percent_of_the_mean_size": 13.9, "mean_absolute_difference_in_changes_between_members_as_percent_of_their_mean_size": 19.4}, "RPBE against r²SCAN": {"on_each_member's_sign": {"agree": 21, "disagree": 0, "too_close_to_tell": 3}, "on_each_pair's_order": {"agree": 245, "disagree": 9, "too_close_to_tell": 22}, "mean_difference": -0.0479, "mean_absolute_difference_as_percent_of_the_mean_size": 12.9, "mean_absolute_difference_in_changes_between_members_as_percent_of_their_mean_size": 14.4}, "r²SCAN+rVV10 against r²SCAN": {"on_each_member's_sign": {"agree": 19, "disagree": 0, "too_close_to_tell": 1}, "on_each_pair's_order": {"agree": 181, "disagree": 0, "too_close_to_tell": 9}, "mean_difference": 0.029, "mean_absolute_difference_as_percent_of_the_mean_size": 5.0, "mean_absolute_difference_in_changes_between_members_as_percent_of_their_mean_size": 4.7}}}]}